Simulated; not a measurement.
{"material": "C2/m TaSb₂(20-1) on R-3c LaAlO₃(10-14)", "family": "metals on semiconductors and insulators", "design": {"substrate": "LaAlO3", "film": "TaSb2", "fit": 1}, "method": "One abrupt interface between two stoichiometric slabs in vacuum, at 0 K, with the film strained to the substrate. Indices are on the axes of each space group's standard setting. Each crystal was relaxed beforehand in r²SCAN+rVV10 in VASP. The learned potential PET-MAD ranked its faces and endings, and with D3 chose the arrangement, and but for magnetic metals and some other magnets set the film's thinning and inner displacements and each slab's far face, which DFT holds as they are. r²SCAN+rVV10 in our DFT code (PAW, 480 eV, dipole correction) relaxed up to 6 Å on each side of the interface, and the same atoms of each slab alone, for up to three pairs of endings. The values are those of the pair with the highest work of separation less the cost of its two cuts, which is the potential's less what the bare slabs gain in DFT. Band edges are those of the unstrained bulk crystals in HSE06, plus any spin–orbit shift from r²SCAN in VASP, lined up by the atoms' potentials in each slab's middle, and followed to the interface along any field there.", "check_against_measurements": {"summary": "The barriers were compared with published measurements on 249 pairs, whatever face was measured and with a pair's two barriers related by its measured gap, and were 0.45 eV off for electrons and 0.53 for holes (root mean square), with the largest misses on wide gaps. Their differences between two substrates under one metal beat predicting none, though for electrons only narrowly without the gaps of over 5 eV, but those between two metals on one substrate didn't: they were 0.44 eV off against 0.38, though 70% of those measured at 0.2 eV or more had the right sign. The works were compared with those of 62 pairs, mostly from liquid drops on ceramics or glass and then raised by 28% (the median by which the solid metals' calculated surface energies exceed their liquids' measured surface tensions), and were 0.76 J/m² too high on average, most of all on nitrides, SiC and diamond, and their differences were worse than predicting none (1.04 against 0.54 J/m²). The dipole is unchecked. Where two metals' barriers were calculated to differ by 0.65 eV or more, the measured difference was typically a third of that, so a ranking of metals is the calculation's, and may not hold in real contacts. The 25 electron barriers that were calculated at 0.6 eV or less, with 1.5 eV or more for holes, were 0.5 eV too low on average. About a fifth of the library was added after this comparison: most of its magnets, ordered alloys and semimetals, every crystal of over 24 atoms, and those with Pr, Nd or a noble gas. Eleven electron barriers with those metals, seven of them Cr's, were then 0.77 eV off, or 0.43 without Cr on BN, which was 2.2 eV too low. Three more were stopped unfinished.", "properties": {"electron barrier": {"bar": "missed, with an error in a change of substrate of 0.63 eV, against a bar of 0.40 and 1.31 for predicting no change", "least_change_taken_as_resolved": "0.65 eV"}, "hole barrier": {"bar": "missed, with an error in a change of substrate of 0.80 eV, against a bar of 0.40 and 1.71 for predicting no change", "least_change_taken_as_resolved": "0.8 eV"}}, "failed": {"a barrier's change between two metals on one substrate": "an error of 0.44 eV, against a bar of 0.40 and 0.38 for predicting no change", "work of separation": "an error in a change of 1.04 J/m², against a bar of 0.45 and 0.54 for predicting no change"}}, "known_limit": "Against measurements of liquid metals on crystals with a gap, this method's works of separation did worse than predicting no change. They are those of ideal, clean faces, and can be many times the measured ones, above all on diamond, SiC and nitrides.", "warnings": ["Nothing tests how far the two crystals would react in time, or whether this interface could be grown. Other faces, endings or oxygen contents can give very different values."], "caution": "Some of these results are doubtful; see the notes after them.", "substrate": {"formula": "LaAlO3", "space_group": "R-3c", "lattice_lengths_A": [5.35, 5.35, 13.066], "face": "(10-14)", "cells_in_the_ending": 1, "outer_planes_before_relaxing": "O₂, La₂Al₂O₂ at 1.3 Å, O₄ at 2.6 Å (the cut goes through a plane of O₄, and leaves it partly filled, with O₂)", "on_the_relaxed_bare_face": "each element's outermost atom lies at a depth of 0.0 Å for O, 0.9 Å for La and 1.1 Å for Al", "hse06_gap_eV": 5.24, "r2scan_rvv10_gap_without_spin_orbit_coupling_eV": 4.34, "spin_orbit_coupling_included": true, "bare_ionisation_energy_eV": 7.55, "bare_electron_affinity_eV": 2.3}, "film": {"formula": "TaSb2", "space_group": "C2/m", "lattice_lengths_A": [10.245, 3.672, 8.328], "face": "(20-1)", "cells_in_the_ending": 1, "outer_planes_before_relaxing": "Sb, Sb at 0.3 Å, Ta at 1.0 Å, Ta at 2.1 Å", "on_the_relaxed_bare_face": "each element's outermost atom lies at a depth of 0.0 Å for Sb and 1.1 Å for Ta", "note": "The lattice lengths are the unstrained crystal's, and the bare levels the strained film's.", "bare_work_function_eV": 4.88}, "fit": "3 cells of TaSb₂(20-1) on 2 of LaAlO₃(10-14), with [132] along [3-2-1-1], in 80.9 Å² and 194 atoms; the film is strained by +4.5% and −2.9% in the plane and −0.1% along its normal", "values": {"electron_barrier_eV": 1.62, "hole_barrier_eV": 3.63, "work_of_separation_J_per_m2": 0.54, "shortest_distance_across_A": 2.08, "interface_dipole_eV": 0.96}, "standard_errors": {}, "definitions": {"electron_barrier_eV": "The substrate's conduction edge less the Fermi level.", "hole_barrier_eV": "The Fermi level less the substrate's valence edge.", "work_of_separation_J_per_m2": "The energy to part the interface into two relaxed slabs, with the film still strained.", "shortest_distance_across_A": "The shortest distance between an atom of the substrate and one of the film.", "interface_dipole_eV": "How far joining raises the film's levels against the substrate's, from where a common vacuum level puts them."}, "search": ["the learned potential PET-MAD, with D3's dispersion, relaxed 48 placings of 3 pairs of endings, and has a work of separation of 0.76 J/m² for this one", "LaAlO₃ ends, before relaxing and in one cell of its face, in O₂, La₂Al₂O₂ at 1.3 Å, O₄ at 2.6 Å (the cut goes through a plane of O₄, and leaves it partly filled, with O₂)", "TaSb₂ ends, before relaxing and in one cell of its face, in Sb, Sb at 0.3 Å, Ta at 1.0 Å, Ta at 2.1 Å"], "other_endings": ["in the same DFT with LaAlO₃ ending in O₂, La₂Al₂O₂ at 1.4 Å, O₄ at 2.7 Å (the cut goes through a plane of O₄, and leaves it partly filled, with O₂), which ranks 0.10 J/m² behind: electron barrier 1.31 eV, hole barrier 3.94 eV, dipole +1.36 eV and work of separation 0.60 J/m², with a bare ionisation energy of 7.46 eV for LaAlO₃ and Sb–O nearest across (its joined cell's furthest atom, of O, moved 0.52 Å)", "in the same DFT with LaAlO₃ ending in O₂, La₂Al₂O₂ at 1.4 Å, O₄ at 2.7 Å (the cut goes through a plane of O₄, and leaves it partly filled, with O₂), which ranks 0.10 J/m² behind: electron barrier 1.54 eV, hole barrier 3.70 eV, dipole +0.92 eV and work of separation 0.55 J/m², with a bare ionisation energy of 7.66 eV for LaAlO₃ and Sb–O nearest across (its joined cell's furthest atom, of O, moved 0.63 Å)"], "bonding": "shortest distance across 2.08 Å (Sb–O, the film's atom first); contacts within 1.17 times their covalent radii and 0.7 Å of both atoms' shortest: Sb–O 3.7 per nm² at 2.08–2.27 Å, Sb–La 2.5 per nm² at 3.67–3.72 Å, Ta–La 2.5 per nm² at 4.00–4.26 Å", "structure": {"cell_A": [[5.35, 7.558, 0.0], [-5.35, 7.558, 0.0], [0.0, 0.0, 48.0]], "symbols": "O O La La Al Al O O O O O O La La Al Al O O O O O O La La Al Al O O O O O O La La Al Al O O O O O O La La Al Al O O O O O O La La Al Al O O O O O O La La Al Al O O O O O O La La Al Al O O O O O O La La Al Al O O O O O O La La Al Al O O O O O O La La Al Al O O O O O O La La Al Al O O O O O O La La Al Al O O O O O O La La Al Al O O O O Sb Sb Ta Ta Sb Sb Sb Sb Ta Ta Sb Sb Sb Sb Ta Ta Sb Sb Sb Sb Ta Ta Sb Sb Sb Sb Ta Ta Sb Sb Sb Sb Ta Ta Sb Sb Sb Sb Ta Ta Sb Sb Sb Sb Ta Ta Sb Sb Sb Sb Ta Ta Sb Sb", "substrate_atoms": 140, "positions_from_the_learned_potential_A": [[1.68, 3.75, 7.42], [-1.68, 7.53, 7.42], [-2.68, 9.4, 8.37], [2.68, 5.62, 8.37], [5.14, 7.52, 8.51], [0.21, 11.3, 8.51], [0.04, 1.84, 8.4], [-0.03, 13.18, 8.39], [-1.44, 11.26, 9.52], [1.44, 7.48, 9.53], [-1.19, 7.56, 10.02], [1.19, 3.78, 10.02], [-0.01, 13.19, 11.13], [0.01, 9.41, 11.13], [-2.67, 11.3, 11.11], [2.67, 7.52, 11.11], [2.75, 5.63, 11.1], [-2.75, 9.41, 11.1], [1.22, 7.45, 12.32], [-1.22, 11.23, 12.32], [1.47, 3.82, 12.59], [-1.47, 7.6, 12.59], [-2.67, 9.42, 13.78], [2.67, 5.64, 13.78], [-0.0, 15.09, 13.78], [-0.0, 11.31, 13.78], [0.15, 1.86, 13.78], [-0.15, 13.2, 13.78], [-1.41, 11.21, 15.04], [1.41, 7.43, 15.04], [-1.26, 7.64, 15.19], [1.26, 3.86, 15.19], [-0.0, 13.21, 16.45], [-0.0, 9.43, 16.45], [-2.67, 11.32, 16.45], [2.67, 7.54, 16.45], [2.83, 5.65, 16.45], [-2.83, 9.43, 16.45], [1.26, 7.43, 17.71], [-1.26, 11.21, 17.71], [1.41, 3.87, 17.86], [-1.41, 7.65, 17.86], [-2.67, 9.43, 19.12], [2.67, 5.65, 19.12], [-0.0, 15.1, 19.12], [-0.0, 11.32, 19.12], [0.15, 1.88, 19.12], [-0.15, 13.21, 19.12], [-1.45, 11.26, 20.35], [1.45, 7.46, 20.35], [-1.23, 7.61, 20.59], [1.23, 3.86, 20.59], [-0.01, 13.2, 21.75], [0.01, 9.44, 21.78], [-2.66, 11.32, 21.81], [2.66, 7.57, 21.82], [2.77, 5.67, 21.86], [-2.76, 9.44, 21.8], [1.2, 7.54, 22.94], [-1.19, 11.24, 22.94], [1.5, 3.83, 23.37], [-1.5, 7.58, 23.36], [-2.71, 9.41, 24.51], [2.73, 5.69, 24.47], [-5.24, 7.56, 24.33], [-0.09, 3.8, 24.32], [0.06, 1.92, 24.4], [-0.06, 13.2, 24.35], [-1.66, 11.35, 25.51], [1.51, 7.47, 25.58], [1.68, 11.31, 7.42], [3.67, 7.53, 7.42], [2.67, 9.4, 8.37], [-2.67, 5.62, 8.37], [-0.21, 7.52, 8.51], [0.21, 3.74, 8.51], [0.04, 9.4, 8.4], [-0.03, 5.63, 8.39], [-1.44, 3.7, 9.52], [-3.91, 7.48, 9.53], [4.16, 7.56, 10.02], [1.19, 11.34, 10.02], [-0.01, 5.63, 11.13], [0.01, 1.85, 11.13], [2.68, 11.3, 11.11], [-2.68, 7.52, 11.11], [-2.6, 5.63, 11.1], [2.6, 9.41, 11.1], [-4.13, 7.45, 12.32], [-1.22, 3.67, 12.32], [1.47, 11.38, 12.59], [3.88, 7.6, 12.59], [2.67, 9.42, 13.78], [-2.67, 5.64, 13.78], [-0.0, 7.53, 13.78], [-0.0, 3.75, 13.78], [0.15, 9.42, 13.78], [-0.15, 5.64, 13.78], [-1.41, 3.65, 15.04], [-3.94, 7.43, 15.04], [4.09, 7.64, 15.19], [1.26, 11.42, 15.19], [-0.0, 5.65, 16.45], [-0.0, 1.87, 16.45], [2.67, 11.32, 16.45], [-2.67, 7.54, 16.45], [-2.52, 5.65, 16.45], [2.52, 9.43, 16.45], [-4.09, 7.43, 17.71], [-1.26, 3.65, 17.71], [1.41, 11.43, 17.86], [3.94, 7.65, 17.86], [2.67, 9.43, 19.12], [-2.67, 5.65, 19.12], [-0.0, 7.54, 19.12], [-0.0, 3.76, 19.12], [0.15, 9.43, 19.12], [-0.15, 5.65, 19.12], [-1.45, 3.7, 20.34], [-3.87, 7.47, 20.29], [4.13, 7.61, 20.6], [1.22, 11.39, 20.6], [-0.02, 5.69, 21.76], [-0.01, 1.9, 21.75], [2.68, 11.31, 21.81], [-2.71, 7.55, 21.78], [-2.62, 5.65, 21.83], [2.6, 9.44, 21.79], [-4.24, 7.52, 22.81], [-1.21, 3.74, 22.93], [1.5, 11.29, 23.44], [3.82, 7.64, 23.42], [2.73, 9.49, 24.68], [-2.69, 5.67, 24.55], [0.1, 7.55, 24.37], [-0.12, 11.31, 24.43], [0.01, 9.42, 24.52], [-0.02, 5.69, 24.4], [-1.37, 3.81, 25.6], [-3.75, 7.52, 25.3], [4.85, 7.01, 40.58], [-0.49, 10.44, 40.35], [1.29, 12.57, 39.45], [-0.49, 8.03, 38.44], [1.29, 10.18, 37.89], [-0.49, 13.47, 37.44], [-4.06, 7.85, 35.51], [1.29, 11.09, 35.19], [-0.49, 13.25, 34.56], [1.29, 8.75, 33.4], [-0.49, 10.91, 32.78], [-4.06, 6.59, 32.46], [1.29, 8.54, 30.58], [-0.45, 11.86, 30.1], [-4.07, 6.46, 29.43], [-0.48, 9.47, 28.58], [1.26, 11.48, 27.45], [4.74, 7.52, 27.29], [-2.28, 7.01, 40.58], [3.08, 10.44, 40.35], [-0.5, 5.01, 39.45], [3.07, 8.03, 38.44], [-0.49, 2.62, 37.89], [-2.28, 5.91, 37.44], [-0.49, 7.85, 35.51], [-0.49, 3.53, 35.19], [-2.27, 5.69, 34.56], [-0.49, 1.19, 33.4], [-2.27, 3.35, 32.78], [-0.49, 6.59, 32.46], [-0.5, 0.95, 30.54], [-2.32, 4.31, 30.11], [-0.49, 6.38, 29.54], [3.04, 9.49, 28.62], [-0.54, 3.92, 27.64], [-2.15, 7.41, 27.41], [1.28, 7.01, 40.58], [1.29, 2.88, 40.35], [3.07, 5.01, 39.45], [-4.06, 8.03, 38.44], [-2.27, 10.18, 37.89], [1.29, 5.91, 37.44], [3.07, 7.85, 35.51], [-2.27, 11.09, 35.19], [1.29, 5.69, 34.56], [-2.28, 8.75, 33.4], [1.29, 3.35, 32.78], [3.07, 6.59, 32.46], [-2.27, 8.51, 30.54], [1.3, 4.24, 30.1], [3.09, 6.39, 29.48], [1.27, 1.83, 28.51], [-2.25, 11.47, 27.63], [1.3, 7.56, 27.62]], "relaxed_positions_A": [[1.68, 3.75, 7.42], [-1.68, 7.53, 7.42], [-2.68, 9.4, 8.37], [2.68, 5.62, 8.37], [5.14, 7.52, 8.51], [0.21, 11.3, 8.51], [0.04, 1.84, 8.4], [-0.03, 13.18, 8.39], [-1.44, 11.26, 9.52], [1.44, 7.48, 9.53], [-1.19, 7.56, 10.02], [1.19, 3.78, 10.02], [-0.01, 13.19, 11.13], [0.01, 9.41, 11.13], [-2.67, 11.3, 11.11], [2.67, 7.52, 11.11], [2.75, 5.63, 11.1], [-2.75, 9.41, 11.1], [1.22, 7.45, 12.32], [-1.22, 11.23, 12.32], [1.47, 3.82, 12.59], [-1.47, 7.6, 12.59], [-2.67, 9.42, 13.78], [2.67, 5.64, 13.78], [0.0, 15.09, 13.78], [0.0, 11.31, 13.78], [0.15, 1.86, 13.78], [-0.15, 13.2, 13.78], [-1.41, 11.21, 15.04], [1.41, 7.43, 15.04], [-1.26, 7.64, 15.19], [1.26, 3.86, 15.19], [0.0, 13.21, 16.45], [0.0, 9.43, 16.45], [-2.67, 11.32, 16.45], [2.67, 7.54, 16.45], [2.83, 5.65, 16.45], [-2.83, 9.43, 16.45], [1.26, 7.43, 17.71], [-1.26, 11.21, 17.71], [1.41, 3.87, 17.86], [-1.41, 7.65, 17.86], [-2.67, 9.43, 19.12], [2.67, 5.65, 19.12], [0.0, 15.1, 19.12], [0.0, 11.32, 19.12], [0.15, 1.88, 19.12], [-0.15, 13.21, 19.12], [-1.46, 11.26, 20.34], [1.46, 7.45, 20.34], [-1.22, 7.61, 20.6], [1.23, 3.86, 20.6], [-0.0, 13.21, 21.78], [0.01, 9.45, 21.8], [-2.66, 11.32, 21.81], [2.67, 7.57, 21.82], [2.76, 5.67, 21.85], [-2.76, 9.44, 21.8], [1.2, 7.54, 22.95], [-1.18, 11.25, 22.94], [1.5, 3.82, 23.38], [-1.49, 7.59, 23.36], [-2.7, 9.41, 24.54], [2.71, 5.68, 24.48], [-5.24, 7.55, 24.37], [-0.1, 3.79, 24.32], [0.05, 1.91, 24.39], [-0.06, 13.2, 24.34], [-1.64, 11.36, 25.52], [1.49, 7.46, 25.6], [1.68, 11.31, 7.42], [3.67, 7.53, 7.42], [2.67, 9.4, 8.37], [-2.67, 5.62, 8.37], [-0.21, 7.52, 8.51], [0.21, 3.74, 8.51], [0.04, 9.4, 8.4], [-0.03, 5.63, 8.39], [-1.44, 3.7, 9.52], [-3.91, 7.48, 9.53], [4.16, 7.56, 10.02], [1.19, 11.34, 10.02], [-0.01, 5.63, 11.13], [0.01, 1.85, 11.13], [2.68, 11.3, 11.11], [-2.68, 7.52, 11.11], [-2.6, 5.63, 11.1], [2.6, 9.41, 11.1], [-4.13, 7.45, 12.32], [-1.22, 3.67, 12.32], [1.47, 11.38, 12.59], [3.88, 7.6, 12.59], [2.67, 9.42, 13.78], [-2.67, 5.64, 13.78], [0.0, 7.53, 13.78], [0.0, 3.75, 13.78], [0.15, 9.42, 13.78], [-0.15, 5.64, 13.78], [-1.41, 3.65, 15.04], [-3.94, 7.43, 15.04], [4.09, 7.64, 15.19], [1.26, 11.42, 15.19], [0.0, 5.65, 16.45], [0.0, 1.87, 16.45], [2.67, 11.32, 16.45], [-2.67, 7.54, 16.45], [-2.52, 5.65, 16.45], [2.52, 9.43, 16.45], [-4.09, 7.43, 17.71], [-1.26, 3.65, 17.71], [1.41, 11.43, 17.86], [3.94, 7.65, 17.86], [2.67, 9.43, 19.12], [-2.67, 5.65, 19.12], [0.0, 7.54, 19.12], [0.0, 3.76, 19.12], [0.15, 9.43, 19.12], [-0.15, 5.65, 19.12], [-1.46, 3.7, 20.33], [-3.87, 7.47, 20.29], [4.13, 7.61, 20.6], [1.22, 11.39, 20.6], [-0.02, 5.68, 21.77], [-0.0, 1.89, 21.77], [2.68, 11.32, 21.81], [-2.7, 7.55, 21.79], [-2.62, 5.65, 21.82], [2.6, 9.44, 21.78], [-4.24, 7.52, 22.83], [-1.2, 3.74, 22.92], [1.5, 11.3, 23.43], [3.83, 7.63, 23.41], [2.72, 9.48, 24.67], [-2.68, 5.66, 24.55], [0.1, 7.55, 24.38], [-0.13, 11.31, 24.44], [0.02, 9.42, 24.5], [-0.02, 5.68, 24.38], [-1.38, 3.81, 25.59], [-3.74, 7.52, 25.34], [4.86, 7.07, 40.67], [-0.48, 10.5, 40.44], [1.29, 12.63, 39.54], [-0.49, 8.09, 38.53], [1.3, 10.24, 37.98], [-0.49, 13.53, 37.53], [-4.05, 7.91, 35.59], [1.3, 11.15, 35.28], [-0.49, 13.31, 34.65], [1.29, 8.81, 33.49], [-0.48, 10.97, 32.86], [-4.05, 6.65, 32.55], [1.3, 8.57, 30.62], [-0.43, 11.9, 30.14], [-4.07, 6.51, 29.45], [-0.52, 9.52, 28.59], [1.28, 11.47, 27.47], [4.77, 7.56, 27.37], [-2.28, 7.07, 40.67], [3.08, 10.5, 40.44], [-0.49, 5.07, 39.54], [3.08, 8.09, 38.53], [-0.49, 2.68, 37.98], [-2.27, 5.97, 37.53], [-0.49, 7.91, 35.59], [-0.49, 3.6, 35.28], [-2.27, 5.75, 34.65], [-0.49, 1.25, 33.49], [-2.27, 3.41, 32.86], [-0.49, 6.65, 32.55], [-0.48, 0.99, 30.6], [-2.32, 4.37, 30.16], [-0.48, 6.46, 29.59], [3.08, 9.53, 28.65], [-0.52, 3.97, 27.67], [-2.16, 7.47, 27.48], [1.29, 7.07, 40.67], [1.3, 2.94, 40.44], [3.08, 5.07, 39.54], [-4.05, 8.09, 38.53], [-2.27, 10.24, 37.98], [1.29, 5.97, 37.53], [3.08, 7.91, 35.59], [-2.27, 11.15, 35.28], [1.3, 5.75, 34.65], [-2.27, 8.81, 33.49], [1.3, 3.41, 32.86], [3.08, 6.65, 32.55], [-2.29, 8.56, 30.6], [1.3, 4.31, 30.15], [3.1, 6.47, 29.53], [1.29, 1.89, 28.58], [-2.29, 11.53, 27.7], [1.32, 7.61, 27.67]], "largest_force_eV_per_A": 0.026}, "notes_on_the_results": {"warnings": ["LaAlO₃'s bare levels, and so the dipole, are those of its partly filled plane, and may be far from a real surface's. So may the line-up, where the crystals hardly bond.", "TaSb₂ has few states at its Fermi level, which its faces, strain or doping can therefore move, and it's calculated without spin–orbit coupling."]}, "run_times": ["structure search with the learned potential PET-MAD and D3 (194 atoms): 524 s on 16 vCPUs (AMD EPYC).", "r²SCAN+rVV10 potentials and edges of a bulk crystal in our DFT code (10 atoms): 9 s on 16 vCPUs (Intel Xeon).", "HSE06 band edges of a bulk crystal in our DFT code (10 atoms): 6 s on 16 vCPUs (AMD EPYC).", "r²SCAN+rVV10 relaxation of a slab in our DFT code, 7 runs (54 to 194 atoms): 89 to 808 s each on 16 vCPUs (AMD EPYC, Intel Xeon).", "r²SCAN+rVV10 single point of a slab in our DFT code, 3 runs (194 atoms): 545 to 786 s each on 60 vCPUs (AMD EPYC, Intel Xeon).", "r²SCAN+rVV10 single point of a slab in our DFT code, 4 runs (54 to 140 atoms): 73 to 470 s each on 16 vCPUs (AMD EPYC)."]}